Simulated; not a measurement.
{"series": "Selective deposition: each precursor on a layer of AcOH [acetic acid] on amorphous HfO₂ with 6.7 OH per nm²", "what_changes": "the precursor", "about": "These values are gathered from the members' own records, and the series may have further members that aren't given here. A pair of members is compared in the methods that have both. The methods disagree on it if two put it in opposite orders, each by more than any stated margin, and it's otherwise too close to tell if one is within that margin. Signs are counted likewise. A percentage is null where the mean size is within the margin. Agreement between methods doesn't show that they're right.", "quantities": [{"quantity": "the whole precursor's adsorption energy on the full layer, in eV", "methods_and_checks": ["Plane-wave PAW DFT on slabs in the DFT code. Learned potentials proposed the structures, r²SCAN+rVV10 converged them, and any other method is a single point on those. Energies have no zero-point terms. Each member has the fastest of its searched reactions, by transition-state theory at 250 °C and 10 Pa, so the sort can change along the series. A product can fall back until its by-product leaves, or until a further step uses it up, which is assumed to take a second. An H atom that splits off an arriving molecule on a metal is assumed not to return. The layer is one packing in a small periodic cell, on an ideal slab, and a missing molecule repeats in every cell. A real layer has a range of gaps, and boundaries and dirt, and can spread aside to make room. A co-reactant can also change it, as by hydrolysing a silane's remaining ligands. So these numbers don't say whether a real film grows. No barrier in a layer has been checked against a measurement. Forty cases on layers were searched again, from another seed and with twice the effort. In r²SCAN+rVV10, 76 bound states moved by 0.06 eV on average (5% of the binding), and three were lower by 0.2 to 0.9 eV. 126 reactions' tops moved by 0.15 eV (13% of their mean distance from the gas's level): 12 were lower by 0.2 to 1.3 eV, and 14 higher by 0.2 to 1.0. So the fastest rate at 250 °C moved over a hundredfold on 17 of 75 faces. Both searches share their potentials and their rules for sites, and can miss the same path. These are calculated steps on ideal slabs, and no forecast of whether or where a film grows, even where the methods agree. A rule that we built on such steps called 22 of 50 published cases of selective deposition rightly (44%), where always saying “no selectivity” gets 25."], "members": [{"member": "Hf(MeCp)₂Me(OMe) [methoxo(methyl)bis(methylcyclopentadienyl)hafnium]", "r²SCAN+rVV10": -0.88, "rev-vdW-DF2": -0.78, "optB88-vdW": -1.15, "HSE06-D3(BJ)": -0.93, "ωB97M-V": -1.02}, {"member": "Hf(MeCp)₂Me₂ [dimethylbis(methylcyclopentadienyl)hafnium]", "r²SCAN+rVV10": -0.84, "optB88-vdW": -1.09, "HSE06-D3(BJ)": -0.87, "ωB97M-V": -1.0}, {"member": "Hf(NEtMe)₄ [tetrakis(ethylmethylamido)hafnium]", "r²SCAN+rVV10": -0.99, "rev-vdW-DF2": -0.86, "optB88-vdW": -1.29, "HSE06-D3(BJ)": -1.0, "ωB97M-V": -1.13}, {"member": "Hf(NMe₂)₄ [tetrakis(dimethylamido)hafnium]", "r²SCAN+rVV10": -1.04, "rev-vdW-DF2": -0.87, "optB88-vdW": -1.19, "HSE06-D3(BJ)": -1.01, "ωB97M-V": -1.14}, {"member": "Hf(NO₃)₄ [tetrakis(nitrato)hafnium]", "r²SCAN+rVV10": -1.76, "rev-vdW-DF2": -1.51, "optB88-vdW": -1.81, "HSE06-D3(BJ)": -1.66, "ωB97M-V": -1.83}, {"member": "Hf(OiPr)₄ [tetraisopropoxohafnium]", "r²SCAN+rVV10": -1.06, "rev-vdW-DF2": -0.94, "optB88-vdW": -1.44, "HSE06-D3(BJ)": -1.07, "ωB97M-V": -1.19}, {"member": "Hf(OtBu)₄ [tetrakis(tert-butoxo)hafnium]", "r²SCAN+rVV10": -1.3, "rev-vdW-DF2": -1.06, "optB88-vdW": -1.6, "HSE06-D3(BJ)": -1.28, "ωB97M-V": -1.47}, {"member": "HfCl₄ [hafnium tetrachloride]", "r²SCAN+rVV10": -1.57, "rev-vdW-DF2": -1.36, "optB88-vdW": -1.55, "HSE06-D3(BJ)": -1.67, "ωB97M-V": -1.66}, {"member": "HfCp(OMe)₃ [(cyclopentadienyl)trimethoxohafnium]", "r²SCAN+rVV10": -0.91, "rev-vdW-DF2": -0.69, "optB88-vdW": -0.99, "HSE06-D3(BJ)": -0.85, "ωB97M-V": -0.98}, {"member": "HfCpCl₃ [trichloro(cyclopentadienyl)hafnium]", "r²SCAN+rVV10": -1.13, "rev-vdW-DF2": -0.96, "optB88-vdW": -1.18, "HSE06-D3(BJ)": -1.23, "ωB97M-V": -1.26}, {"member": "HfCp₂Me₂ [bis(cyclopentadienyl)dimethylhafnium]", "r²SCAN+rVV10": -0.82, "rev-vdW-DF2": -0.71, "optB88-vdW": -1.02, "HSE06-D3(BJ)": -0.83, "ωB97M-V": -0.95}, {"member": "HfI₄ [hafnium tetraiodide]", "r²SCAN+rVV10": -1.68, "rev-vdW-DF2": -1.45, "optB88-vdW": -1.67, "HSE06-D3(BJ)": -1.92, "ωB97M-V": -1.87}, {"member": "MoO₂Cl₂ [dichlorodioxomolybdenum]", "r²SCAN+rVV10": -1.1, "rev-vdW-DF2": -0.92, "optB88-vdW": -1.08, "HSE06-D3(BJ)": -1.15, "ωB97M-V": -1.11}, {"member": "Ru(EtCp)₂ [bis(ethylcyclopentadienyl)ruthenium]", "r²SCAN+rVV10": -0.75, "rev-vdW-DF2": -0.66, "optB88-vdW": -0.95, "HSE06-D3(BJ)": -0.77, "ωB97M-V": -0.87}, {"member": "Ru(tmm)(CO)₃ [tricarbonyl(trimethylenemethane)ruthenium]", "r²SCAN+rVV10": -0.64, "rev-vdW-DF2": -0.57, "optB88-vdW": -0.82, "HSE06-D3(BJ)": -0.65, "ωB97M-V": -0.69}]}, {"quantity": "the energy of the fastest reaction's top on the full layer, from the reactants, in eV"}, {"quantity": "the whole precursor's adsorption energy on the layer with one molecule missing, in eV", "methods_and_checks": ["Plane-wave PAW DFT on slabs in the DFT code. Learned potentials proposed the structures, r²SCAN+rVV10 converged them, and any other method is a single point on those. Energies have no zero-point terms. Each member has the fastest of its searched reactions, by transition-state theory at 250 °C and 10 Pa, so the sort can change along the series. A product can fall back until its by-product leaves, or until a further step uses it up, which is assumed to take a second. An H atom that splits off an arriving molecule on a metal is assumed not to return. The layer is one packing in a small periodic cell, on an ideal slab, and a missing molecule repeats in every cell. A real layer has a range of gaps, and boundaries and dirt, and can spread aside to make room. A co-reactant can also change it, as by hydrolysing a silane's remaining ligands. So these numbers don't say whether a real film grows. No barrier in a layer has been checked against a measurement. Forty cases on layers were searched again, from another seed and with twice the effort. In r²SCAN+rVV10, 76 bound states moved by 0.06 eV on average (5% of the binding), and three were lower by 0.2 to 0.9 eV. 126 reactions' tops moved by 0.15 eV (13% of their mean distance from the gas's level): 12 were lower by 0.2 to 1.3 eV, and 14 higher by 0.2 to 1.0. So the fastest rate at 250 °C moved over a hundredfold on 17 of 75 faces. Both searches share their potentials and their rules for sites, and can miss the same path. These are calculated steps on ideal slabs, and no forecast of whether or where a film grows, even where the methods agree. A rule that we built on such steps called 22 of 50 published cases of selective deposition rightly (44%), where always saying “no selectivity” gets 25."], "members": [{"member": "Hf(MeCp)₂Me(OMe) [methoxo(methyl)bis(methylcyclopentadienyl)hafnium]", "r²SCAN+rVV10": -0.75, "rev-vdW-DF2": -0.69, "optB88-vdW": -1.04, "HSE06-D3(BJ)": -0.84, "ωB97M-V": -0.88}, {"member": "Hf(MeCp)₂Me₂ [dimethylbis(methylcyclopentadienyl)hafnium]", "r²SCAN+rVV10": -0.8, "rev-vdW-DF2": -0.69, "optB88-vdW": -1.04, "HSE06-D3(BJ)": -0.83, "ωB97M-V": -0.95}, {"member": "Hf(NEtMe)₄ [tetrakis(ethylmethylamido)hafnium]", "r²SCAN+rVV10": -0.9, "rev-vdW-DF2": -0.66, "optB88-vdW": -1.15, "HSE06-D3(BJ)": -0.86, "ωB97M-V": -1.13}, {"member": "Hf(NMe₂)₄ [tetrakis(dimethylamido)hafnium]", "r²SCAN+rVV10": -1.18, "rev-vdW-DF2": -0.78, "optB88-vdW": -1.27, "HSE06-D3(BJ)": -1.03, "ωB97M-V": -1.39}, {"member": "Hf(NO₃)₄ [tetrakis(nitrato)hafnium]", "r²SCAN+rVV10": -1.64, "rev-vdW-DF2": -1.36, "optB88-vdW": -1.63, "HSE06-D3(BJ)": -1.52, "ωB97M-V": -1.7}, {"member": "Hf(OiPr)₄ [tetraisopropoxohafnium]", "note": "The full layer's own pose binds less well without the missing molecule.", "r²SCAN+rVV10": -0.87, "rev-vdW-DF2": -0.78, "optB88-vdW": -1.24, "HSE06-D3(BJ)": -0.93, "ωB97M-V": -0.97}, {"member": "Hf(OtBu)₄ [tetrakis(tert-butoxo)hafnium]", "r²SCAN+rVV10": -1.21, "rev-vdW-DF2": -0.93, "optB88-vdW": -1.45, "HSE06-D3(BJ)": -1.15, "ωB97M-V": -1.38}, {"member": "HfCl₄ [hafnium tetrachloride]", "r²SCAN+rVV10": -1.65, "rev-vdW-DF2": -1.39, "optB88-vdW": -1.65, "HSE06-D3(BJ)": -1.79, "ωB97M-V": -1.81}, {"member": "HfCp(OMe)₃ [(cyclopentadienyl)trimethoxohafnium]", "r²SCAN+rVV10": -0.91, "rev-vdW-DF2": -0.64, "optB88-vdW": -0.97, "HSE06-D3(BJ)": -0.84, "ωB97M-V": -1.07}, {"member": "HfCpCl₃ [trichloro(cyclopentadienyl)hafnium]", "r²SCAN+rVV10": -1.14, "rev-vdW-DF2": -0.95, "optB88-vdW": -1.22, "HSE06-D3(BJ)": -1.27, "ωB97M-V": -1.3}, {"member": "HfCp₂Me₂ [bis(cyclopentadienyl)dimethylhafnium]", "rev-vdW-DF2": -0.63, "optB88-vdW": -0.92, "HSE06-D3(BJ)": -0.77, "ωB97M-V": -0.86}, {"member": "HfI₄ [hafnium tetraiodide]", "r²SCAN+rVV10": -1.61, "rev-vdW-DF2": -1.24, "optB88-vdW": -1.53, "HSE06-D3(BJ)": -1.88, "ωB97M-V": -1.97}, {"member": "MoO₂Cl₂ [dichlorodioxomolybdenum]", "r²SCAN+rVV10": -1.12, "rev-vdW-DF2": -0.97, "optB88-vdW": -1.21, "HSE06-D3(BJ)": -1.31, "ωB97M-V": -1.16}, {"member": "Ru(EtCp)₂ [bis(ethylcyclopentadienyl)ruthenium]", "r²SCAN+rVV10": -0.68, "rev-vdW-DF2": -0.6, "optB88-vdW": -0.86, "HSE06-D3(BJ)": -0.71, "ωB97M-V": -0.77}, {"member": "Ru(tmm)(CO)₃ [tricarbonyl(trimethylenemethane)ruthenium]", "r²SCAN+rVV10": -0.52, "rev-vdW-DF2": -0.47, "optB88-vdW": -0.69, "HSE06-D3(BJ)": -0.56, "ωB97M-V": -0.56}]}, {"quantity": "the energy of the fastest reaction's top on the layer with one molecule missing, from the reactants, in eV"}]}